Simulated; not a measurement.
{"material": "P2/c GdTaO₄(11-1) on I4/mmm Sr₄As₂O(001)", "family": "junctions of semiconductors and insulators", "design": {"substrate": "Sr4As2O", "film": "GdTaO4", "fit": 1}, "method": "One abrupt interface between two stoichiometric slabs in vacuum, at 0 K, with the film strained to the substrate. Indices are on the axes of each space group's standard setting. Each crystal was relaxed beforehand in r²SCAN+rVV10 in VASP. The learned potential PET-MAD ranked its faces and endings, and with D3 chose the arrangement, and but for magnetic metals and some other magnets set the film's thinning and inner displacements and each slab's far face, which DFT holds as they are. r²SCAN+rVV10 in our DFT code (PAW, 480 eV, dipole correction) relaxed up to 6 Å on each side of the interface, and the same atoms of each slab alone, for up to three pairs of endings. The values are those of the pair with the highest work of separation less the cost of its two cuts, which is the potential's less what the bare slabs gain in DFT. Band edges are those of the unstrained bulk crystals in HSE06, plus any spin–orbit shift from r²SCAN in VASP, lined up by the atoms' potentials in each slab's middle, and followed to the interface along any field there.", "check_against_measurements": {"summary": "The valence offsets were compared with published measurements on 103 pairs, whatever face was measured, and the conduction offsets on 40, many of them derived from measured gaps. They were 0.91 and 0.93 eV off (root mean square). Half of the valence offsets were within 0.38 eV, but 19 missed by over 1 eV, and the worst by 3.9 eV. Sorted afterwards, those with a face that is said to be made neutral by a partly filled plane, or with a warning of a field, did no better than predicting no change, and those with a gap of over 6 eV were about 1.2 eV off. The work and the dipole are unchecked. About a fifth of the library was added after this comparison: most of its magnets, ordered alloys and semimetals, every crystal of over 24 atoms, and those with Pr, Nd or a noble gas.", "properties": {"valence offset": {"bar": "missed, with a mean error in a change of 0.92 eV, against a bar of 0.35 and 1.76 for predicting no change", "least_change_taken_as_resolved": "0.95 eV"}, "conduction offset": {"bar": "missed, with a mean error in a change of 0.70 eV, against a bar of 0.35 and 1.42 for predicting no change", "least_change_taken_as_resolved": "0.95 eV"}}}, "known_limit": "Where our DFT code holds a lanthanide's 4f shell in the core, it uses pslibrary's PAW files with an added f projector. That projector was set by agreement with VASP, so a repeat in VASP isn't wholly independent. Our DFT code often warns that a k-mesh, which is shifted off Γ, lacks the crystal's symmetry. For 107 bulk crystals with that warning, the HSE06 gaps were within 0.1 eV of VASP's. Its effect on the slabs is untested.", "warnings": ["The 4f electrons of Gd are held in the core, as for a trivalent atom, by pslibrary's PAW files with an added f projector that was set by agreement with VASP.", "Nothing tests how far the two crystals would react in time, or whether this interface could be grown. Other faces, endings or oxygen contents can give very different values."], "substrate": {"formula": "Sr4As2O", "space_group": "I4/mmm", "lattice_lengths_A": [4.839, 4.839, 16.302], "face": "(001)", "cells_in_the_ending": 1, "outer_planes_before_relaxing": "Sr, As at 0.6 Å, Sr₂O at 2.8 Å", "on_the_relaxed_bare_face": "each element's outermost atom lies at a depth of 0.0 Å for Sr, 0.5 Å for As and 2.6 Å for O", "hse06_gap_eV": 1.75, "r2scan_rvv10_gap_without_spin_orbit_coupling_eV": 1.52, "spin_orbit_coupling_included": true, "bare_ionisation_energy_eV": 3.75, "bare_electron_affinity_eV": 2.0}, "film": {"formula": "GdTaO4", "space_group": "P2/c", "lattice_lengths_A": [5.141, 5.462, 5.326], "face": "(11-1)", "cells_in_the_ending": 1, "outer_planes_before_relaxing": "O₃, Gd₂TaO at 1.0 Å, TaO at 1.3 Å, O₃ at 2.0 Å", "on_the_relaxed_bare_face": "each element's outermost atom lies at a depth of 0.0 Å for O, 1.1 Å for Ta and 1.2 Å for Gd", "note": "The lattice lengths are the unstrained crystal's, and the bare levels the strained film's.", "hse06_gap_eV": 5.6, "r2scan_rvv10_gap_without_spin_orbit_coupling_eV": 4.54, "spin_orbit_coupling_included": true, "bare_ionisation_energy_eV": 8.15, "bare_electron_affinity_eV": 2.55}, "fit": "2 cells of GdTaO₄(11-1) on 4 of Sr₄As₂O(001), with [101] along [1-10], in 93.7 Å² and 228 atoms; the film is strained by +2.2% and −1.9% in the plane and +0.2% along its normal", "values": {"valence_offset_eV": -3.9, "conduction_offset_eV": -0.05, "work_of_separation_J_per_m2": 0.71, "shortest_distance_across_A": 2.36, "interface_dipole_eV": 0.5, "alignment": "between types I and II, as the two conduction edges are nearly level"}, "standard_errors": {}, "definitions": {"valence_offset_eV": "The film's valence edge less the substrate's.", "conduction_offset_eV": "The film's conduction edge less the substrate's.", "work_of_separation_J_per_m2": "The energy to part the interface into two relaxed slabs, with the film still strained.", "shortest_distance_across_A": "The shortest distance between an atom of the substrate and one of the film.", "interface_dipole_eV": "How far joining raises the film's levels against the substrate's, from where a common vacuum level puts them."}, "search": ["the learned potential PET-MAD, with D3's dispersion, relaxed 32 placings, and has a work of separation of 0.81 J/m² for this one", "Sr₄As₂O ends, before relaxing and in one cell of its face, in Sr, As at 0.6 Å, Sr₂O at 2.8 Å", "GdTaO₄ ends, before relaxing and in one cell of its face, in O₃, Gd₂TaO at 1.0 Å, TaO at 1.3 Å, O₃ at 2.0 Å", "the potential has no spin, and was given Y in place of Gd"], "other_endings": [], "bonding": "shortest distance across 2.36 Å (O–Sr, the film's atom first); contacts within 1.17 times their covalent radii and 0.7 Å of both atoms' shortest: O–Sr 6.4 per nm² at 2.36–2.89 Å, Ta–As 1.1 per nm² at 2.98 Å, Gd–As 1.1 per nm² at 3.24 Å", "structure": {"cell_A": [[4.839, 4.839, 0.0], [-9.678, 9.678, 0.0], [0.0, 0.0, 56.0]], "symbols": "Sr As Sr Sr O As Sr Sr As Sr Sr O As Sr Sr As Sr Sr O As Sr Sr As Sr Sr O As Sr Sr As Sr Sr O As Sr Sr As Sr Sr O As Sr Sr As Sr Sr O As Sr Sr As Sr Sr O As Sr Sr As Sr Sr O As Sr Sr As Sr Sr O As Sr Sr As Sr Sr O As Sr Sr As Sr Sr O As Sr O O O O Ta Gd Gd Ta O O O O O O O O Ta Gd Gd Ta O O O O O O O O Ta Gd Gd Ta O O O O O O O O Ta Gd Gd Ta O O O O O O O O Ta Gd Gd Ta O O O O O O O O Ta Gd Gd Ta O O O O O O O O Ta Gd Gd Ta O O O O O O O O Ta Gd Gd Ta O O O O O O O O Ta Gd Gd Ta O O O O O O O O Ta Gd Gd Ta O O O O O O O O Ta Gd Gd Ta O O O O O O O O Ta Gd Gd Ta O O O O", "substrate_atoms": 84, "positions_from_the_learned_potential_A": [[-4.84, 4.85, 7.01], [-2.42, 7.25, 7.55], [-2.42, 4.84, 9.74], [-4.84, 7.26, 9.75], [-0.0, 9.68, 9.62], [-2.42, 7.26, 12.0], [-0.0, 9.68, 12.61], [-2.42, 7.26, 15.11], [-4.84, 4.84, 15.72], [-4.84, 7.26, 17.94], [-2.42, 4.84, 17.94], [-2.42, 7.26, 17.94], [-4.84, 4.84, 20.15], [-2.42, 7.26, 20.76], [-4.84, 4.84, 23.27], [-2.42, 7.26, 23.88], [-2.47, 4.81, 26.13], [-4.82, 7.28, 26.09], [-0.01, 9.68, 25.93], [-2.38, 7.16, 28.5], [-0.39, 9.95, 29.02], [-4.84, 9.68, 7.01], [-2.42, 12.09, 7.55], [-2.42, 9.68, 9.74], [-4.84, 12.1, 9.75], [-4.84, 9.68, 9.62], [-2.42, 12.1, 12.0], [-4.84, 9.68, 12.61], [-7.26, 7.26, 15.11], [-4.84, 9.68, 15.72], [-4.84, 12.1, 17.94], [-2.42, 9.68, 17.94], [-2.42, 12.1, 17.94], [-4.84, 9.68, 20.15], [-2.42, 12.1, 20.76], [-4.84, 9.68, 23.27], [-2.42, 12.1, 23.88], [-2.4, 9.7, 25.99], [-4.8, 12.14, 26.09], [-4.8, 9.7, 26.02], [-7.18, 7.34, 28.18], [-4.72, 9.9, 28.84], [0.0, 0.01, 7.01], [-7.26, 12.09, 7.55], [-7.26, 9.68, 9.74], [-0.0, 2.42, 9.75], [-4.84, 14.52, 9.62], [-7.26, 12.1, 12.0], [-4.84, 14.52, 12.61], [-7.26, 12.1, 15.11], [0.0, 0.0, 15.72], [0.0, 2.42, 17.94], [-7.26, 9.68, 17.94], [-7.26, 12.1, 17.94], [0.0, 0.0, 20.15], [2.42, 2.42, 20.76], [0.0, 0.0, 23.27], [-7.26, 12.1, 23.88], [-7.25, 9.7, 26.1], [-0.04, 2.38, 26.02], [0.0, 0.0, 25.84], [-7.19, 12.0, 28.37], [-0.02, 0.26, 29.09], [0.0, 4.85, 7.01], [2.42, 7.25, 7.55], [2.42, 4.84, 9.74], [-0.0, 7.26, 9.75], [-0.0, 4.84, 9.62], [2.42, 7.26, 12.0], [-0.0, 4.84, 12.61], [-2.42, 2.42, 15.11], [0.0, 4.84, 15.72], [0.0, 7.26, 17.94], [2.42, 4.84, 17.94], [2.42, 7.26, 17.94], [0.0, 4.84, 20.15], [2.42, 7.26, 20.76], [0.0, 4.84, 23.27], [2.42, 7.26, 23.88], [2.43, 4.78, 26.13], [0.02, 7.26, 26.18], [-0.03, 4.81, 26.07], [2.4, 7.11, 28.33], [-0.15, 4.7, 28.75], [-9.62, 9.7, 48.99], [-6.49, 11.93, 48.54], [-5.81, 9.18, 48.63], [-1.08, 3.55, 48.19], [3.62, 4.21, 47.83], [-7.42, 7.97, 47.76], [0.79, 2.04, 47.74], [-5.34, 10.65, 47.68], [1.65, 4.17, 47.82], [3.85, 5.78, 46.8], [-4.88, 12.76, 46.8], [-7.4, 10.19, 46.73], [-5.08, 10.24, 45.73], [-7.26, 7.76, 45.55], [0.67, 2.65, 45.51], [2.92, 4.19, 44.83], [-7.05, 9.79, 44.83], [-1.13, 1.49, 44.67], [-4.84, 12.43, 44.55], [1.11, 4.11, 44.43], [-8.85, 9.7, 44.4], [-6.62, 11.28, 43.79], [1.36, 6.13, 43.71], [-0.89, 3.71, 43.55], [1.36, 3.64, 42.54], [-0.89, 1.22, 42.37], [-5.02, 13.01, 42.3], [-7.62, 9.75, 41.65], [-0.61, 3.25, 41.65], [-6.79, 11.84, 41.5], [1.57, 5.91, 41.4], [-9.45, 9.66, 41.25], [-4.85, 10.41, 41.25], [-2.62, 12.0, 40.6], [0.52, 2.01, 40.53], [3.1, 4.43, 40.36], [-9.16, 9.2, 39.35], [-6.58, 11.61, 39.18], [-5.86, 8.89, 39.11], [-1.21, 3.21, 38.46], [3.38, 3.96, 38.46], [-7.64, 7.71, 38.31], [0.73, 1.79, 38.22], [-5.45, 10.38, 38.07], [1.56, 3.87, 38.06], [3.79, 5.46, 37.42], [-5.17, 12.41, 37.34], [-7.42, 9.98, 37.18], [-5.17, 9.91, 36.17], [-7.5, 7.51, 35.98], [0.61, 2.33, 35.91], [2.84, 3.96, 35.3], [-7.13, 9.51, 35.27], [-1.25, 1.27, 35.28], [-4.96, 12.09, 35.08], [1.02, 3.86, 34.91], [-8.95, 9.4, 34.58], [-6.76, 10.97, 34.21], [1.19, 5.88, 34.15], [-0.93, 3.52, 34.04], [1.37, 3.44, 33.0], [3.7, 5.9, 33.1], [-5.07, 12.48, 32.89], [-7.69, 9.5, 31.95], [-0.67, 3.01, 32.15], [-6.89, 11.66, 31.79], [1.51, 5.73, 31.94], [-4.71, 14.26, 32.41], [-4.94, 9.93, 31.33], [-0.12, 4.44, 31.09], [0.4, 1.67, 31.26], [3.66, 4.23, 31.06], [-2.36, 7.28, 48.99], [-4.07, 4.67, 48.54], [1.45, 6.76, 48.63], [-3.5, 10.8, 48.19], [-3.64, 6.62, 47.83], [-0.16, 5.55, 47.76], [-1.63, 9.3, 47.74], [-2.92, 3.39, 47.68], [-5.61, 6.59, 47.82], [-3.4, 8.2, 46.8], [-2.46, 5.5, 46.8], [-0.14, 7.77, 46.73], [-2.66, 2.98, 45.73], [-0.0, 5.34, 45.55], [-1.75, 9.91, 45.51], [-4.34, 6.6, 44.83], [0.21, 7.37, 44.83], [-3.55, 8.75, 44.67], [-2.42, 5.17, 44.55], [-6.15, 6.53, 44.43], [-1.59, 7.28, 44.4], [0.64, 8.86, 43.79], [-5.9, 8.55, 43.71], [-3.31, 10.97, 43.55], [-5.9, 6.06, 42.54], [-3.31, 8.48, 42.37], [-2.6, 5.75, 42.3], [-0.36, 7.33, 41.65], [-3.03, 10.5, 41.65], [-4.37, 4.58, 41.5], [-5.69, 8.33, 41.4], [-2.19, 7.24, 41.25], [-2.44, 3.15, 41.25], [-0.21, 4.74, 40.6], [-1.9, 9.27, 40.53], [-4.16, 6.84, 40.36], [-1.91, 6.78, 39.35], [-4.16, 4.36, 39.18], [1.4, 6.47, 39.11], [-3.63, 10.47, 38.46], [-3.87, 6.38, 38.46], [-0.38, 5.3, 38.31], [-1.69, 9.05, 38.22], [-3.03, 3.12, 38.07], [-5.7, 6.29, 38.06], [-3.47, 7.87, 37.42], [-2.75, 5.15, 37.34], [-0.16, 7.56, 37.18], [2.09, 7.5, 36.17], [-0.14, 5.1, 36.03], [-1.86, 9.58, 35.97], [-4.46, 6.34, 35.32], [0.1, 7.09, 35.31], [-3.63, 8.42, 35.17], [-2.48, 4.94, 35.04], [-1.45, 11.09, 34.98], [-1.71, 7.03, 34.89], [0.57, 8.61, 34.28], [-5.99, 8.29, 34.19], [-3.48, 10.54, 34.07], [-1.18, 10.62, 33.12], [-3.49, 8.11, 32.79], [-2.56, 5.55, 32.71], [-0.48, 7.06, 31.76], [-3.19, 10.17, 32.15], [0.38, 9.18, 32.19], [-5.85, 7.9, 31.93], [-2.43, 7.02, 31.52], [-2.52, 2.94, 31.76], [-2.82, 11.73, 31.32], [-1.93, 9.1, 31.1], [-4.3, 6.32, 30.95]], "relaxed_positions_A": [[-4.84, 4.85, 7.01], [-2.42, 7.25, 7.55], [-2.42, 4.84, 9.74], [-4.84, 7.26, 9.75], [-0.0, 9.68, 9.62], [-2.42, 7.26, 12.0], [0.0, 9.68, 12.61], [-2.42, 7.26, 15.11], [-4.84, 4.84, 15.72], [-4.84, 7.26, 17.94], [-2.42, 4.84, 17.94], [-2.42, 7.26, 17.94], [-4.84, 4.84, 20.15], [-2.42, 7.26, 20.76], [-4.84, 4.84, 23.27], [-2.42, 7.26, 23.88], [-2.46, 4.79, 26.11], [-4.82, 7.29, 26.06], [-0.02, 9.69, 26.08], [-2.37, 7.15, 28.52], [-0.3, 9.98, 28.89], [-4.84, 9.68, 7.01], [-2.42, 12.09, 7.55], [-2.42, 9.68, 9.74], [-4.84, 12.1, 9.75], [-4.84, 9.68, 9.62], [-2.42, 12.1, 12.0], [-4.84, 9.68, 12.61], [-7.26, 7.26, 15.11], [-4.84, 9.68, 15.72], [-4.84, 12.1, 17.94], [-2.42, 9.68, 17.94], [-2.42, 12.1, 17.94], [-4.84, 9.68, 20.15], [-2.42, 12.1, 20.76], [-4.84, 9.68, 23.27], [-2.42, 12.1, 23.88], [-2.4, 9.73, 25.98], [-4.81, 12.15, 26.09], [-4.8, 9.7, 26.1], [-7.19, 7.34, 28.18], [-4.72, 9.84, 28.77], [0.0, 0.01, 7.01], [-7.26, 12.09, 7.55], [-7.26, 9.68, 9.74], [-0.0, 2.42, 9.75], [-4.84, 14.52, 9.62], [-7.26, 12.1, 12.0], [-4.84, 14.52, 12.61], [-7.26, 12.1, 15.11], [0.0, 0.0, 15.72], [0.0, 2.42, 17.94], [-7.26, 9.68, 17.94], [-7.26, 12.1, 17.94], [0.0, 0.0, 20.15], [2.42, 2.42, 20.76], [0.0, 0.0, 23.27], [-7.26, 12.1, 23.88], [-7.25, 9.7, 26.1], [-0.02, 2.39, 26.02], [-0.0, 0.01, 25.91], [-7.18, 12.01, 28.41], [-0.04, 0.2, 29.01], [0.0, 4.85, 7.01], [2.42, 7.25, 7.55], [2.42, 4.84, 9.74], [-0.0, 7.26, 9.75], [-0.0, 4.84, 9.62], [2.42, 7.26, 12.0], [0.0, 4.84, 12.61], [-2.42, 2.42, 15.11], [0.0, 4.84, 15.72], [0.0, 7.26, 17.94], [2.42, 4.84, 17.94], [2.42, 7.26, 17.94], [0.0, 4.84, 20.15], [2.42, 7.26, 20.76], [0.0, 4.84, 23.27], [2.42, 7.26, 23.88], [2.42, 4.81, 26.11], [-0.0, 7.25, 26.18], [-0.03, 4.81, 26.09], [2.38, 7.13, 28.33], [-0.13, 4.71, 28.71], [-9.64, 9.7, 49.03], [-6.51, 11.92, 48.58], [-5.83, 9.18, 48.67], [-1.1, 3.54, 48.23], [3.6, 4.2, 47.87], [-7.44, 7.97, 47.8], [0.77, 2.04, 47.78], [-5.36, 10.65, 47.72], [1.63, 4.17, 47.87], [3.83, 5.77, 46.84], [-4.9, 12.75, 46.84], [-7.42, 10.19, 46.77], [-5.1, 10.24, 45.77], [-7.28, 7.75, 45.59], [0.65, 2.64, 45.55], [2.9, 4.18, 44.87], [-7.06, 9.79, 44.88], [-1.15, 1.49, 44.71], [-4.86, 12.42, 44.59], [1.09, 4.11, 44.47], [-8.87, 9.69, 44.44], [-6.64, 11.28, 43.83], [1.34, 6.13, 43.75], [-0.91, 3.71, 43.59], [1.34, 3.64, 42.58], [-0.91, 1.22, 42.41], [-5.04, 13.01, 42.34], [-7.64, 9.75, 41.69], [-0.63, 3.24, 41.69], [-6.81, 11.83, 41.54], [1.55, 5.91, 41.44], [-9.47, 9.66, 41.29], [-4.87, 10.41, 41.29], [-2.64, 11.99, 40.64], [0.5, 2.01, 40.57], [3.08, 4.42, 40.4], [-9.18, 9.19, 39.39], [-6.6, 11.61, 39.22], [-5.88, 8.89, 39.15], [-1.23, 3.21, 38.5], [3.36, 3.96, 38.5], [-7.66, 7.71, 38.35], [0.71, 1.79, 38.26], [-5.47, 10.37, 38.11], [1.54, 3.87, 38.1], [3.77, 5.45, 37.46], [-5.19, 12.4, 37.38], [-7.44, 9.98, 37.22], [-5.19, 9.91, 36.21], [-7.51, 7.49, 36.02], [0.61, 2.35, 35.95], [2.82, 3.95, 35.32], [-7.15, 9.5, 35.29], [-1.25, 1.27, 35.27], [-4.98, 12.09, 35.07], [1.01, 3.86, 34.89], [-8.95, 9.39, 34.58], [-6.78, 10.96, 34.26], [1.2, 5.87, 34.16], [-0.93, 3.48, 34.06], [1.36, 3.42, 33.0], [3.72, 5.87, 33.08], [-5.11, 12.48, 32.86], [-7.7, 9.48, 31.93], [-0.65, 2.99, 32.13], [-6.87, 11.65, 31.61], [1.58, 5.67, 31.89], [-4.71, 14.24, 32.37], [-4.94, 9.94, 31.3], [-0.12, 4.41, 31.06], [0.39, 1.65, 31.22], [3.62, 4.26, 31.04], [-2.38, 7.28, 49.03], [-4.09, 4.67, 48.58], [1.43, 6.76, 48.67], [-3.52, 10.8, 48.23], [-3.66, 6.62, 47.87], [-0.18, 5.55, 47.8], [-1.65, 9.3, 47.78], [-2.94, 3.39, 47.72], [-5.63, 6.59, 47.87], [-3.42, 8.19, 46.84], [-2.48, 5.5, 46.84], [-0.16, 7.77, 46.77], [-2.68, 2.98, 45.77], [-0.02, 5.33, 45.59], [-1.77, 9.9, 45.55], [-4.36, 6.6, 44.87], [0.19, 7.37, 44.88], [-3.57, 8.75, 44.71], [-2.44, 5.17, 44.59], [-6.17, 6.53, 44.47], [-1.61, 7.27, 44.44], [0.62, 8.86, 43.83], [-5.91, 8.55, 43.75], [-3.33, 10.96, 43.59], [-5.92, 6.06, 42.58], [-3.33, 8.48, 42.41], [-2.62, 5.75, 42.34], [-0.38, 7.33, 41.69], [-3.05, 10.5, 41.69], [-4.39, 4.58, 41.54], [-5.71, 8.33, 41.44], [-2.21, 7.24, 41.29], [-2.45, 3.15, 41.29], [-0.22, 4.74, 40.64], [-1.92, 9.27, 40.57], [-4.18, 6.84, 40.4], [-1.92, 6.78, 39.39], [-4.18, 4.35, 39.22], [1.38, 6.47, 39.15], [-3.65, 10.47, 38.5], [-3.89, 6.38, 38.5], [-0.4, 5.29, 38.35], [-1.71, 9.05, 38.26], [-3.05, 3.12, 38.11], [-5.72, 6.29, 38.1], [-3.49, 7.87, 37.46], [-2.77, 5.15, 37.38], [-0.18, 7.56, 37.22], [2.07, 7.49, 36.21], [-0.14, 5.09, 36.04], [-1.88, 9.6, 36.0], [-4.49, 6.32, 35.34], [0.1, 7.08, 35.33], [-3.65, 8.42, 35.14], [-2.49, 4.93, 35.01], [-1.48, 11.09, 34.96], [-1.71, 7.05, 34.93], [0.55, 8.57, 34.28], [-6.02, 8.28, 34.2], [-3.49, 10.56, 34.07], [-1.19, 10.6, 33.11], [-3.5, 8.12, 32.78], [-2.58, 5.55, 32.71], [-0.49, 7.02, 31.75], [-3.19, 10.17, 32.13], [0.38, 9.15, 32.12], [-5.83, 7.89, 31.88], [-2.42, 7.02, 31.5], [-2.5, 2.93, 31.78], [-2.85, 11.73, 31.31], [-1.93, 9.08, 31.1], [-4.3, 6.31, 30.93]], "largest_force_eV_per_A": 0.03}, "run_times": ["structure search with the learned potential PET-MAD and D3 (228 atoms): 428 s on 16 vCPUs (AMD EPYC).", "r²SCAN+rVV10 potentials and edges of a bulk crystal in our DFT code (7 atoms): 9 s on 16 vCPUs (Intel Xeon).", "HSE06 band edges of a bulk crystal in our DFT code (7 atoms): 8 s on 16 vCPUs (AMD EPYC).", "r²SCAN+rVV10 potentials and edges of a bulk crystal in our DFT code (12 atoms): 5 s on 16 vCPUs (AMD EPYC).", "HSE06 band edges of a bulk crystal in our DFT code (12 atoms): 31 s on 16 vCPUs (AMD EPYC).", "r²SCAN+rVV10 relaxation of a slab in our DFT code, 2 runs (144 to 228 atoms): 396 to 3,280 s each on 16 vCPUs (AMD EPYC).", "r²SCAN+rVV10 single point of a slab in our DFT code (228 atoms): 752 s on 60 vCPUs (AMD EPYC).", "r²SCAN+rVV10 relaxation of a slab in our DFT code (84 atoms): 83 s on 16 vCPUs (AMD EPYC).", "r²SCAN+rVV10 single point of a slab in our DFT code (84 atoms): 129 s on 16 vCPUs (Intel Xeon).", "r²SCAN+rVV10 single point of a slab in our DFT code (144 atoms): 361 s on 16 vCPUs (AMD EPYC)."]}